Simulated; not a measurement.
{"formula": "Rb2K2OAt2", "space_group": "I4/mmm", "property": "effective masses", "method": {"name": "r²SCAN+rVV10 without spin–orbit coupling or phonons, as the bare bands' conductivity masses, averaged over each edge's carriers at 300 K", "program": "The DFT code and BoltzTraP2 26.3.1", "known_error": "In our tests against HSE06 with spin–orbit coupling, r²SCAN's mean masses were 8% off for the electrons of 12 semiconductors and 13% off for the holes of nine, which were mostly too light."}, "notes": ["A carrier's mass is the harmonic mean over directions.", "The distance to the next band is the least at one k-point, among the states within 0.1 eV of the edge.", "Spin–orbit coupling on its heavy atoms can change the masses markedly.", "Values are capped at 50 mₑ. A heavier mass is only rough, and the interpolation's noise can make it far too light.", "The remaining notes are on the crystal's structure and ground state.", "Nearly all the compounds of At from which the hull is built are copies of like elements' compounds, so a missing competing phase is likelier than usual.", "Spin–orbit coupling, left out unless a result names it, is strong in At. In our r²SCAN tests it raised four astatides' formation energies by 0.2 eV per At atom, lowered KAtF₄'s by as much, and narrowed the astatides' gaps by up to 0.9 eV.", "The gap in r²SCAN+rVV10 is typically 20 to 30% too narrow, by our tests."], "values": {"electron_mass_mₑ": 0.3, "electron_masses_by_direction_mₑ": {"in the ab plane": 0.3, "along c": 0.31}, "electron_density_of_states_mass_mₑ": 0.29, "effective_density_of_conduction_states_at_300_K_per_cm3": 4e+18, "conduction_bottom_at": "Γ", "distance_to_the_next_conduction_band_eV": 1.22, "hole_mass_mₑ": 2.4, "hole_masses_by_direction_mₑ": {"in the ab plane": 1.6, "along c": "over 50"}, "hole_density_of_states_mass_mₑ": 6.8, "effective_density_of_valence_states_at_300_K_per_cm3": 4.5e+20, "valence_top_at": "Γ", "distance_to_the_next_valence_band_eV": 0.0}, "structure": {"cell": {"a": 5.357, "c": 18.272}, "sites": [["Rb", "4e", 0, 0, 0.1469], ["K", "4c", 0, 0.5, 0], ["O", "2a", 0, 0, 0], ["At", "4e", 0, 0, 0.3566]], "relaxed_in": "r²SCAN+rVV10", "starting_structure": "a guess, made by putting other elements into another crystal's structure, with its cell estimated from like compounds, by learned potentials and a fit to DFT's volumes"}, "ground_state": {"method": "r²SCAN+rVV10", "program": "dft", "energy_above_hull_meV_per_atom": 0, "magnetic_order": "none"}, "notes_on_the_results": {"notes": ["Holes, whose edge lies at Γ: 1.59 mₑ in the ab plane and 130 along c, with a harmonic mean of 2.36. Their density-of-states mass, with all bands and valleys, is 6.81 mₑ. Two bands meet at the edge, to within 5 meV."]}, "run_times": {"this_property": ["r²SCAN+rVV10 single point with band energies, 2 runs (7 atoms, 36 k-points): 17 s (bands at 30 k-points) and 18 s (bands at 1 k-point) on 4 vCPUs (Intel Xeon).", "r²SCAN+rVV10 single point with band energies, 5 runs (7 atoms, 36 k-points): from 13 s (bands at 158 k-points) to 32 s (bands at 320 k-points) on 16 vCPUs (Intel Xeon), summing to 1.7 min.", "BoltzTraP2, band interpolation and Boltzmann transport (7 atoms, 4 bands, 464 irreducible k-points): 11 s on 4 vCPUs (AMD EPYC).", "Together these used 30 vCPU-minutes."]}}